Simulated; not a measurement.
{"film": "amorphous In–Zn oxide (In:Zn = 2:1)", "defect": "one H in an oxygen vacancy", "series": "Single H atoms in oxygen vacancies in amorphous In–Zn oxide (In:Zn = 2:1), from site to site", "method": "Plane-wave PAW DFT in our DFT code, at the one k-point (¼, ¼, ¼) and at the film's own fixed lattice. r²SCAN found the structures, with the middle of a smooth cutoff at 330 eV in the searches and then at 540 eV. HSE06, DD-PBE0 and HISS are single points at those structures, at 510 eV. DD-PBE0 has 1/ε∞ = 0.246 of exact exchange, by the film's calculated ε∞, and HISS is a double range-separated hybrid. An even number of electrons was relaxed without spin, and then tested for a lower magnetic state in r²SCAN, but in the hybrids only at saddles with a narrow gap. \"HSE06, relaxed\" is no single point, but has each structure converged again in HSE06. At each charge DFT relaxed starting structures about the site, and for a full shell that stayed there a learned potential proposed more. The lowest form at the site was taken, which needn't be the lowest in the cell. Where hops were searched, it then settled, step by step, into any lower minimum that it reaches with its electrons kept, either over less than 0.2 eV or, if that minimum is no hop away, by a way no higher than its lowest hop. Values are for the settled form unless they say otherwise. Only forms with the H on metal were searched, and a hydroxyl beside trapped electrons may lie lower. Further electrons count as the defect's if a metal within 4.2 Å of the H has a good share of them, so their trap may be a new bond beside it. Some starts at −1 moved metals or an O by 1 to 3 Å to make room for one, and how fast such a form arises is unknown. The learned potential followed up only the first round of those starts, and only where that gave a new or lower form. A hop moves an O or H by over 1.5 Å to another site, or changes what an H is bonded to. It keeps any trapped electrons at every minimum and saddle on its way, and in r²SCAN has a barrier back of at least 0.15 eV. Its barrier is r²SCAN's highest saddle over the start, with no zero-point energy or correction for images. Where it has several, those within 0.1 eV of that one were tested too, and some lower ones, as where its prefactor is large. Its rate adds the waiting time over any of them that lengthens the wait by a quarter or more in some method. An untested one may still be the slowest. A rate is along that one way, and counts no time in any minimum but the start. A hop's end may fall further. A single hop may be undone, so these aren't the activation energies of diffusion. Climbing-image nudged elastic bands (NEBs) ran towards the likeliest neighbouring minima. A saddle was sought at each hump, and any that converged was relaxed down both sides, until saddles, or NEBs with no hump, joined the two ends, or a few rounds had run. The lowest hops found are given, with each sort of end in turn. Rates are from harmonic transition-state theory with quantum modes and no thermal expansion, times Skodje and Truhlar's tunnelling factor for a parabolic barrier. A prefactor is one saddle's rate divided by exp(−barrier/kT), so it includes the zero-point energy, which the barrier leaves out. Every method's rate has r²SCAN's prefactor, in which any other mode within 15 cm⁻¹ of zero counts as 15. The modes are the whole cell's, at the lower cutoff. Structures and charges are r²SCAN's. In, Ga and Zn count as bonded to O within 2.65, 2.35 and 2.5 Å, and to H within 2.45, 2.2 and 2.25. A bond to O is broken or made if it passes that by 0.15 Å on both sides. Coordinates are in Å from the O, the vacant site, the H or the middle of two H.", "film's_making": "The film is modelled by 8 cubic, periodic and stoichiometric cells of 168 atoms, with no surface and no hydrogen of their own. A learned potential cooled each from a melt, at 30 K/ps from 1,900 to 700 K, at no pressure. Most compositions were cooled more slowly, but those like this one then tend to crystallise. r²SCAN relaxed the cells to zero pressure, though a cube keeps a shear stress of about 1 GPa, and aged them: it put a vacancy (neutral, and +2) or a proton at each O, or a hydride beside each metal atom, relaxed, undid that and relaxed again, and kept any form that was over 0.04 eV lower with no O–O or metal–metal bond. A wider search can still find lower ones. A sputtered or ALD film isn't made so, and its structure may differ.", "known_errors": "At 34 sites r²SCAN's search was repeated with twice the effort and another seed. Of their 50 lowest barriers, 37 stayed within 0.05 eV. The rest moved by a median of 24%, and three several-fold, mostly as the defect began in another form. At the full cutoff and with opposite finite differences, 12 hops' r²SCAN prefactors moved by 0.08 of a decade (root mean square; 20%), but the harmonic approximation itself wasn't tested. Converged again in cells eight times as large, in r²SCAN at the lower cutoff, 61 barriers moved by 0.10 eV (root mean square; 12% of their mean), and most where the defect rearranges the film widely. Nine more had saddles whose filled level lay over r²SCAN's conduction edge or within 0.3 eV of it, and at least four of those ionised. Even with their electrons kept at the defect, the nine fell by 25% on average (17% in HSE06 at those structures), and two by over 75%. At the same structures, 31 r²SCAN barriers differed in VASP by 0.05 eV (root mean square; 6%). Against the RPA at the same structures, 36 barriers of defects with H were on average 12% lower in r²SCAN, and 7 to 8% in HSE06 and DD-PBE0, while HISS's scattered by 12%. For 24 of bare vacancies, the root mean square difference was 5% in HSE06 and DD-PBE0, 10% in r²SCAN and 14% in HISS.", "lab_check": "We found no measured barrier or rate that is known to be this defect's, so these values are unchecked. Models of films' anneals and transistors' drift that were built on like calculations have missed their tests against measurements.", "cell": {"atoms": "In48 Zn24 O96", "side_Å": 12.98, "film's_density_g/cm³": 6.48}, "site": "cell 5, site 156 (In4), an O that was chosen at random, apart from its cell's others", "charges": [{"charge": "+1", "start": {"vacant_O_site_in_the_perfect_film": {"its_metals_(and_how_many_O_each_has)": "In at 2.07 Å (5 O), In at 2.15 Å (6 O), In at 2.23 Å (6 O), In at 2.52 Å (6 O)", "Bader_charge_e": -1.29, "electron's_potential_energy_over_the_mean_at_O_eV": -0.0}, "hydrogen_is": "H on metal", "hydrogen": [{"nearest_O_Å": 2.771, "its_metals": "In at 1.79 Å (4 O), In at 2.20 Å (5 O)", "Bader_charge_e": -0.44}]}, "search": "36 relaxations at neighbouring places, 19 NEBs and 23 saddles", "ionising": "It can give electrons to the conduction band, as it becomes a hydroxyl. In r²SCAN the lowest such way found has its top 1.01 eV over the start. That is only an upper bound, and has no rate, since the band lies well over its true edge at this k-point. That way is lower than any hop that was found at this charge, so in r²SCAN it would probably ionise first.", "hops": [{"hop": "from H on metal to a hydroxyl", "saddles_on_the_way": 1, "H_moves_Å": [1.86], "film's_change": {"furthest_move": "In by 1.44 Å", "move_over_0.5_Å": "1 In", "bonds_broken": "2 In–O and 1 Zn–O", "bonds_made": "1 In–O"}, "saddle": {"its_unstable_mode_moves_most": "H", "hydrogen": [{"nearest_O_Å": 1.387, "next_O_Å": 2.77, "between_those_O_Å": 2.68, "nearest_O's_metals": "Zn at 2.01 Å (4 O), In at 2.07 Å (5 O), In at 2.13 Å (5 O)", "its_metals": "In at 1.98 Å (4 O), In at 2.32 Å (5 O)", "Bader_charge_e": 0.01}], "atoms_within_3.5_Å_of_the_moving_H_xyz": "H 0.00 0.00 0.00; O 0.18 -1.30 0.44; In -0.45 1.89 -0.40; In 1.67 -1.20 -1.08; In 0.23 -0.78 2.44; O -2.14 -1.51 -0.88; Zn -2.75 -0.55 0.72; O -2.56 1.35 0.40; Zn -0.99 -2.84 -0.12; O 0.37 -1.43 -2.69; O -1.82 -0.16 2.50; O 0.95 1.17 2.72; O 3.19 -0.33 0.05; O -1.65 1.74 -2.19; In 2.71 1.06 1.53; In -1.47 -0.24 -2.96", "imaginary_wavenumber_cm⁻¹": 1233}, "end": {"hydrogen_is": "a hydroxyl", "hydrogen": [{"nearest_O_Å": 0.971, "next_O_Å": 2.09, "between_those_O_Å": 2.67, "nearest_O's_metals": "Zn at 1.99 Å (4 O), In at 2.08 Å (5 O)", "Bader_charge_e": 0.56}], "trapped_electrons": {"of_the_highest_filled_level": "In with 4 O has 18% (and gains 0.60 e), In with 4 O has 14% (and gains 0.51 e)", "closest_of_those_metals": "In–In at 3.00 Å, against 3.87 in the perfect film"}}, "end_over_the_start_eV": {"r²SCAN": -0.12, "HSE06": -0.23, "DD-PBE0": -0.22, "HISS": -0.08}, "barrier_eV": {"r²SCAN": 1.1, "HSE06": 1.16, "DD-PBE0": 1.17, "HISS": 1.42}, "barrier's_range_across_methods": {"eV": 0.32, "percent_of_their_mean": 26}, "zero-point_change_eV": -0.07, "rates": {"100 °C": {"prefactor_THz": 490.0, "log10_of_the_rate_per_second": {"r²SCAN": -0.2, "HSE06": -1.0, "DD-PBE0": -1.2, "HISS": -4.5}, "range_in_decades": 4.3, "H's_rate_over_D's": 3.3}, "250 °C": {"prefactor_THz": 170.0, "log10_of_the_rate_per_second": {"r²SCAN": 3.6, "HSE06": 3.0, "DD-PBE0": 2.9, "HISS": 0.5}, "range_in_decades": 3.1, "H's_rate_over_D's": 2.0}, "400 °C": {"prefactor_THz": 110.0, "log10_of_the_rate_per_second": {"r²SCAN": 5.8, "HSE06": 5.3, "DD-PBE0": 5.3, "HISS": 3.4}, "range_in_decades": 2.4, "H's_rate_over_D's": 1.7}}, "notes": ["At the end, relaxing in HSE06 led to another structure, with a move of 1.7 Å, so that has no value."]}, {"hop": "from H on metal to a hydroxyl", "saddles_on_the_way": 1, "H_moves_Å": [2.86], "film's_change": {"furthest_move": "O by 1.33 Å", "move_over_0.5_Å": "3 O, 1 In and 1 Zn", "bonds_broken": "2 In–O and 1 Zn–O", "bonds_made": "1 In–O and 2 Zn–O"}, "saddle": {"its_unstable_mode_moves_most": "H", "hydrogen": [{"nearest_O_Å": 1.591, "its_metals": "In at 2.00 Å (4 O), In at 2.22 Å (5 O)", "Bader_charge_e": -0.13}], "atoms_within_3.5_Å_of_the_moving_H_xyz": "H 0.00 0.00 0.00; O 0.73 -0.05 -1.41; In -1.39 0.96 1.06; In 0.51 -2.10 0.52; Zn 0.33 1.80 -1.59; O -0.49 2.74 0.00; O -2.67 0.75 -0.69; O -0.78 -2.59 -1.11; O 2.09 -1.35 1.66; In -2.56 -1.27 -1.38; O 2.30 -2.40 -0.87; O 1.10 2.15 2.50; In 1.70 0.12 3.05; O -0.71 -2.66 2.15", "imaginary_wavenumber_cm⁻¹": 1143}, "end": {"hydrogen_is": "a hydroxyl", "hydrogen": [{"nearest_O_Å": 0.978, "next_O_Å": 1.95, "between_those_O_Å": 2.71, "nearest_O's_metals": "Zn at 1.94 Å (4 O), In at 2.44 Å (6 O), In at 2.54 Å (4 O)", "Bader_charge_e": 0.58}], "trapped_electrons": {"of_the_highest_filled_level": "In with 4 O has 18% (and gains 0.58 e), In with 4 O has 14% (and gains 0.54 e)", "closest_of_those_metals": "In–In at 2.82 Å, against 3.87 in the perfect film"}}, "end_over_the_start_eV": {"r²SCAN": -0.72, "HSE06": -0.94, "DD-PBE0": -0.93, "HISS": -1.01}, "barrier_eV": {"r²SCAN": 1.19, "HSE06": 1.2, "DD-PBE0": 1.21, "HISS": 1.38}, "barrier's_range_across_methods": {"eV": 0.2, "percent_of_their_mean": 16}, "zero-point_change_eV": -0.07, "rates": {"100 °C": {"prefactor_THz": 8900.0, "log10_of_the_rate_per_second": {"r²SCAN": -0.1, "HSE06": -0.2, "DD-PBE0": -0.4, "HISS": -2.7}, "range_in_decades": 2.7, "H's_rate_over_D's": 3.0}, "250 °C": {"prefactor_THz": 4100.0, "log10_of_the_rate_per_second": {"r²SCAN": 4.2, "HSE06": 4.1, "DD-PBE0": 3.9, "HISS": 2.3}, "range_in_decades": 1.9, "H's_rate_over_D's": 2.0}, "400 °C": {"prefactor_THz": 3000.0, "log10_of_the_rate_per_second": {"r²SCAN": 6.6, "HSE06": 6.5, "DD-PBE0": 6.4, "HISS": 5.1}, "range_in_decades": 1.5, "H's_rate_over_D's": 1.7}}, "notes": ["Its prefactor is unusually large, as the modes are much softer at the saddle. The harmonic rate may be too high."]}, {"hop": "from H on metal to a hydroxyl", "saddles_on_the_way": 1, "H_moves_Å": [2.5], "film's_change": {"furthest_move": "In by 0.86 Å", "move_over_0.5_Å": "2 In and 1 Zn", "bonds_broken": "3 In–O", "bonds_made": "3 In–O and 2 Zn–O"}, "saddle": {"its_unstable_mode_moves_most": "H", "hydrogen": [{"nearest_O_Å": 1.489, "its_metals": "In at 1.86 Å (4 O), In at 2.33 Å (5 O)", "Bader_charge_e": -0.02}], "atoms_within_3.5_Å_of_the_moving_H_xyz": "H 0.00 0.00 0.00; O 0.78 1.02 0.76; In -1.77 -0.04 -0.57; In 1.45 -1.05 1.48; O -0.71 1.68 -1.75; Zn -0.74 1.63 2.00; Zn 0.55 2.60 -0.63; O -0.35 -0.86 2.58; O -2.30 1.44 0.84; O 1.84 -2.42 -0.02; In 0.27 -3.22 -1.12; In 2.93 1.72 0.68; Zn 0.00 0.75 -3.39", "imaginary_wavenumber_cm⁻¹": 1187}, "end": {"hydrogen_is": "a hydroxyl", "hydrogen": [{"nearest_O_Å": 0.966, "next_O_Å": 2.43, "between_those_O_Å": 2.99, "nearest_O's_metals": "Zn at 2.05 Å (4 O), Zn at 2.07 Å (5 O), In at 2.24 Å (6 O)", "Bader_charge_e": 0.53}], "trapped_electrons": {"of_the_highest_filled_level": "In with 4 O has 18% (and gains 0.65 e), In with 4 O has 14% (and gains 0.49 e)", "closest_of_those_metals": "In–In at 3.01 Å, against 3.87 in the perfect film"}}, "end_over_the_start_eV": {"r²SCAN": -0.05, "HSE06": -0.2, "DD-PBE0": -0.19, "HISS": -0.09}, "barrier_eV": {"r²SCAN": 1.29, "HSE06": 1.28, "DD-PBE0": 1.3, "HISS": 1.49}, "barrier's_range_across_methods": {"eV": 0.2, "percent_of_their_mean": 15}, "zero-point_change_eV": -0.05, "rates": {"100 °C": {"prefactor_THz": 340.0, "log10_of_the_rate_per_second": {"r²SCAN": -2.9, "HSE06": -2.8, "DD-PBE0": -3.0, "HISS": -5.6}, "range_in_decades": 2.8, "H's_rate_over_D's": 2.9}, "250 °C": {"prefactor_THz": 160.0, "log10_of_the_rate_per_second": {"r²SCAN": 1.8, "HSE06": 1.8, "DD-PBE0": 1.7, "HISS": -0.1}, "range_in_decades": 2.0, "H's_rate_over_D's": 1.9}, "400 °C": {"prefactor_THz": 120.0, "log10_of_the_rate_per_second": {"r²SCAN": 4.4, "HSE06": 4.5, "DD-PBE0": 4.4, "HISS": 2.9}, "range_in_decades": 1.5, "H's_rate_over_D's": 1.7}}}], "notes": ["At the start, relaxing in HSE06 led to another structure, with a move of 0.5 Å, so that has no value."]}], "note_on_the_runs": "A run of rough relaxations has up to four, with the time of all and the steps of the longest.", "run_times": ["rough r²SCAN relaxations of a search, in our DFT code, 9 runs (168 atoms): 447 to 746 s each on 4 vCPUs (AMD EPYC).", "rough r²SCAN bands, with their saddles and descents, in our DFT code, 19 runs (168 atoms): 66 to 1,521 s each on 8 vCPUs (AMD EPYC).", "r²SCAN saddle search and single point, in our DFT code, 4 runs (168 atoms): 192 to 255 s each on 8 vCPUs (AMD EPYC).", "single points in HSE06, DD-PBE0, HISS, with the search for lower states, in our DFT code, 6 runs (168 atoms): 41 to 65 s each on one H200.", "HSE06 saddle search and single point, in our DFT code, 3 runs (168 atoms): 28 to 49 s each on one H200.", "r²SCAN relaxation and single point, in our DFT code, 3 runs (168 atoms): 157 to 221 s each on 8 vCPUs (AMD EPYC).", "HSE06 relaxation and single point, in our DFT code, 3 runs (168 atoms): 22 to 28 s each on one H200.", "the whole cell's rough r²SCAN force constants, by finite differences, in our DFT code, 4 runs (168 atoms): 176 to 193 s each on one H200."]}